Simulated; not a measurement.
{"series": "Thermal ALD from Ti(CH3CH(CH3)O)4 and SiHCl3 and then H2", "what_changes": "the film or its face", "about": "These values are gathered from the members' own records, and the series may have further members that aren't given here. A pair of members is compared in the methods that have both. The methods disagree on it if two put it in opposite orders, each by more than any stated margin, and it's otherwise too close to tell if one is within that margin. Signs are counted likewise. A percentage is null where the mean size is within the margin. Agreement between methods doesn't show that they're right.", "quantities": [{"quantity": "the lowest temperature at which the precursor by itself goes on depositing its metal, or a carbide, nitride, oxide or phosphide of it, in K", "methods_and_checks": ["Our own mean-field simulations of thermal ALD on one face of the film, every 25 °C from 50 to 650 °C, with rate constants from plane-wave DFT: rev-vdW-DF2's structures and vibrations, and each functional's single points. Doses are 10 Pa of the precursor for 2 s and 100 Pa of each co-reactant for 10 s. optB88-vdW is close kin to rev-vdW-DF2, and RPBE has no dispersion, which can give a molecule a false barrier to landing. The model has only the film's own surface and buries free carbon only where a quantity says so, so it can miss the decomposition that ends a real window. It assumes that by-products never return, so that an uphill cycle can run, that a dose of Si or B limits itself, and that just one layer of a compound film can react in a cycle, and mixes freely. It also assumes that H and a co-reactant's own species don't crowd the precursor's, though in DFT's layers they do. Many windows rest on that, so a note gives rev-vdW-DF2's value with shared crowding where it differs. Each cycle has its own list of steps, whose choice can change a carbon-bearing precursor's growth hundreds of times, and decide whether there is any. A full layer can jam, since a step's products need their whole size in it, which can give a false lack of growth. Growth can be very sensitive to those sizes: making one residue 7% smaller cut one cycle's a hundredfold, and giving fragments that differ only in H their own sizes, in place of one, moved some onsets by over 200 K, in several functionals alike. Growth counts as the film's where it's near its composition, the precursor doesn't go on depositing with its residues, and no one foreign solid stays favoured, with over one atom a nm² of its foreign elements on the face, through all the doses (in unlimited growth, the precursor's) of the last cycle, or of most of the last ones where they swing. One usually is after some dose, so a real film may be impure. Growth doesn't count as self-limited where a longer dose of the precursor, or of a co-reactant with Al or Zn, was found to raise the deposit steeply, to several layers. All four functionals put every checked deposition from a halide, a carbonyl or RuO4 too far uphill, by about half of its enthalpy's mean size, so a lack of growth, or etching, may be false even where they agree. This model missed our pass mark against published processes (70% of each outcome right, and temperatures within 50 K, better than guessing their median and 75% in order). So did an earlier version, whose cases guided its changes. It ran at its own doses, on flat faces, and is fitted to no case, but wasn't built blind to any. Growth counted, self-limited or not, at any temperature that the paper tried, unless one foreign solid stayed favoured. The figures are rev-vdW-DF2's. Its new cases are too few for a pass. Of 6 processes that grew the metal, it grew it in 3, but all of those are just old cases with one more dose. In 6 that grew an oxide or a nitride, it grew no metal, but nothing else either. For 7 precursors, its temperatures of decomposition were a mean 219 K from the published ones (42% of the absolute temperature; +162 K with its sign), or 120 K (23%; +40 K) if their carbon can become graphite, against 85 K for guessing their median. Many of the published ones are only upper bounds, and one is disputed. On the old cases, which are no test of the changes, it grew the metal in 19 of the 24 that did (RPBE in 4, and rev-vdW-DF2 in 2 if every adsorbate crowds every other), and wrongly in 3 of the 11 that didn't. It was off by 78 K (16%; +58 K) in 18 lowest reported temperatures of growth, against 47 K for guessing, and by 267 K (50%; +255 K) in 8 of decomposition, or 126 K (24%; +37 K) with graphite, against 86 K. Temperatures outside 50 to 650 °C count as those ends, and without graphite 9 of the 15 precursors didn't decompose below 650 °C. Most of the processes that grew the metal burn the ligands of Ru, Rh or Ir, and none confirms the model's growth from a chloride, or of a silicide or an aluminide. The model also missed our pass mark on published processes for Co, Cu, Ni, Pt, W and four nitrides, with no silicide or aluminide among them. They were listed beforehand, but the model was then changed after runs on closely related cycles, and a few weren't calculated. In rev-vdW-DF2 it grew the metal in 13 of 15 that did (7 if every adsorbate crowds every other, and 4 in RPBE), though two of those were only a Cu precursor's own decomposition. The count stayed at 13 until more of nitrogen's steps were added, which made it 14, but that came after these results had been seen, so the gain is no test. It grew the metal in just 2 of 12 more that had been set aside as poorer tests. It grew a conducting nitride in 2 of 10 that did, and only from 450 °C. Of 28 that gave an oxide, another nitride or nothing, it wrongly grew the conductor in 11 (4 with that crowding), and nothing in 14. With O₂ or O₃ as the only co-reactant, all 12 processes of Co, Cu, Ni and W really gave oxides, but it gave the metal in 7. It was off by a mean 122 K (23% of the absolute temperature; +89 K with its sign) in 11 lowest reported temperatures of growth, most of all on the nitrides, against 79 K for guessing their median. In 11 temperatures of decomposition, many only bounds and none on Cu or Ni, it was off by 264 K (51%; +264 K), or 135 K (26%; +84 K) with graphite, against 66 K. Those figures count as 650 °C the 2 that didn't grow below that, and the 7 that didn't decompose (1 with graphite)."], "members": [{"member": "C49-TiSi₂(021)", "note": "No temperature can be given in RPBE. With shared crowding, 648 K. Any metal from the precursor by itself grows at this compound face's rates, though it would soon cover the face, so such growth may be false. The precursor's carbon has no sink in the model's main runs, so any that stays shuts the face, and limits the growth by assumption. A lack of deposition by the precursor alone, or a window's upper end, is therefore no sign that it's stable. In the other limit, if its carbon can also become graphite with no barrier, which may be too easy, the precursor alone first goes on depositing at 200 °C in rev-vdW-DF2. Only bare C atoms and chains become graphite, so any other fragments can jam the face, and delay that by over 100 K.", "rev-vdW-DF2": 598.0, "r²SCAN+rVV10": 648.0, "optB88-vdW": 698.0}, {"member": "C54-TiSi₂(111)", "note": "No temperature can be given in rev-vdW-DF2, r²SCAN+rVV10, optB88-vdW and RPBE. The precursor's carbon has no sink in the model's main runs, so any that stays shuts the face, and limits the growth by assumption. A lack of deposition by the precursor alone, or a window's upper end, is therefore no sign that it's stable. In the other limit, if its carbon can also become graphite with no barrier, which may be too easy, the precursor alone first goes on depositing at 650 °C in rev-vdW-DF2. Only bare C atoms and chains become graphite, so any other fragments can jam the face, and delay that by over 100 K. Near or below the simulated amounts of O*, DFT's layers rebuild the face or react, so their saturation is unsure, and a real face may go on reacting."}, {"member": "C54-TiSi₂(131)", "note": "No temperature can be given in rev-vdW-DF2 and r²SCAN+rVV10. With shared crowding, 823 K. Any metal from the precursor by itself grows at this compound face's rates, though it would soon cover the face, so such growth may be false. The precursor's carbon has no sink in the model's main runs, so any that stays shuts the face, and limits the growth by assumption. A lack of deposition by the precursor alone, or a window's upper end, is therefore no sign that it's stable. In the other limit, if its carbon can also become graphite with no barrier, which may be too easy, the precursor alone first goes on depositing at 300 °C in rev-vdW-DF2. Only bare C atoms and chains become graphite, so any other fragments can jam the face, and delay that by over 100 K. Near or below the simulated amounts of O*, DFT's layers rebuild the face or react, so their saturation is unsure, and a real face may go on reacting.", "optB88-vdW": 898.0, "RPBE": 573.0}, {"member": "Ti₅Si₃(0001)", "note": "No temperature can be given in rev-vdW-DF2, r²SCAN+rVV10, optB88-vdW and RPBE. The precursor's carbon has no sink in the model's main runs, so any that stays shuts the face, and limits the growth by assumption. A lack of deposition by the precursor alone, or a window's upper end, is therefore no sign that it's stable. In the other limit, if its carbon can also become graphite with no barrier, which may be too easy, the precursor alone still stops up to 650 °C in rev-vdW-DF2. Other residues, or fragments that don't reach bare C, can still shut the face, so that is no sign of stability either. In rev-vdW-DF2 the equations couldn't be integrated at some temperatures up to 400 °C, which count as giving no growth."}]}, {"quantity": "the lowest temperature at which one dose of the precursor by itself leaves a C atom a nm² in broken ligands, in K", "methods_and_checks": ["Our own mean-field simulations of thermal ALD on one face of the film, every 25 °C from 50 to 650 °C, with rate constants from plane-wave DFT: rev-vdW-DF2's structures and vibrations, and each functional's single points. Doses are 10 Pa of the precursor for 2 s and 100 Pa of each co-reactant for 10 s. optB88-vdW is close kin to rev-vdW-DF2, and RPBE has no dispersion, which can give a molecule a false barrier to landing. The model has only the film's own surface and buries free carbon only where a quantity says so, so it can miss the decomposition that ends a real window. It assumes that by-products never return, so that an uphill cycle can run, that a dose of Si or B limits itself, and that just one layer of a compound film can react in a cycle, and mixes freely. It also assumes that H and a co-reactant's own species don't crowd the precursor's, though in DFT's layers they do. Many windows rest on that, so a note gives rev-vdW-DF2's value with shared crowding where it differs. Each cycle has its own list of steps, whose choice can change a carbon-bearing precursor's growth hundreds of times, and decide whether there is any. A full layer can jam, since a step's products need their whole size in it, which can give a false lack of growth. Growth can be very sensitive to those sizes: making one residue 7% smaller cut one cycle's a hundredfold, and giving fragments that differ only in H their own sizes, in place of one, moved some onsets by over 200 K, in several functionals alike. Growth counts as the film's where it's near its composition, the precursor doesn't go on depositing with its residues, and no one foreign solid stays favoured, with over one atom a nm² of its foreign elements on the face, through all the doses (in unlimited growth, the precursor's) of the last cycle, or of most of the last ones where they swing. One usually is after some dose, so a real film may be impure. Growth doesn't count as self-limited where a longer dose of the precursor, or of a co-reactant with Al or Zn, was found to raise the deposit steeply, to several layers. All four functionals put every checked deposition from a halide, a carbonyl or RuO4 too far uphill, by about half of its enthalpy's mean size, so a lack of growth, or etching, may be false even where they agree. This model missed our pass mark against published processes (70% of each outcome right, and temperatures within 50 K, better than guessing their median and 75% in order). So did an earlier version, whose cases guided its changes. It ran at its own doses, on flat faces, and is fitted to no case, but wasn't built blind to any. Growth counted, self-limited or not, at any temperature that the paper tried, unless one foreign solid stayed favoured. The figures are rev-vdW-DF2's. Its new cases are too few for a pass. Of 6 processes that grew the metal, it grew it in 3, but all of those are just old cases with one more dose. In 6 that grew an oxide or a nitride, it grew no metal, but nothing else either. For 7 precursors, its temperatures of decomposition were a mean 219 K from the published ones (42% of the absolute temperature; +162 K with its sign), or 120 K (23%; +40 K) if their carbon can become graphite, against 85 K for guessing their median. Many of the published ones are only upper bounds, and one is disputed. On the old cases, which are no test of the changes, it grew the metal in 19 of the 24 that did (RPBE in 4, and rev-vdW-DF2 in 2 if every adsorbate crowds every other), and wrongly in 3 of the 11 that didn't. It was off by 78 K (16%; +58 K) in 18 lowest reported temperatures of growth, against 47 K for guessing, and by 267 K (50%; +255 K) in 8 of decomposition, or 126 K (24%; +37 K) with graphite, against 86 K. Temperatures outside 50 to 650 °C count as those ends, and without graphite 9 of the 15 precursors didn't decompose below 650 °C. Most of the processes that grew the metal burn the ligands of Ru, Rh or Ir, and none confirms the model's growth from a chloride, or of a silicide or an aluminide. The model also missed our pass mark on published processes for Co, Cu, Ni, Pt, W and four nitrides, with no silicide or aluminide among them. They were listed beforehand, but the model was then changed after runs on closely related cycles, and a few weren't calculated. In rev-vdW-DF2 it grew the metal in 13 of 15 that did (7 if every adsorbate crowds every other, and 4 in RPBE), though two of those were only a Cu precursor's own decomposition. The count stayed at 13 until more of nitrogen's steps were added, which made it 14, but that came after these results had been seen, so the gain is no test. It grew the metal in just 2 of 12 more that had been set aside as poorer tests. It grew a conducting nitride in 2 of 10 that did, and only from 450 °C. Of 28 that gave an oxide, another nitride or nothing, it wrongly grew the conductor in 11 (4 with that crowding), and nothing in 14. With O₂ or O₃ as the only co-reactant, all 12 processes of Co, Cu, Ni and W really gave oxides, but it gave the metal in 7. It was off by a mean 122 K (23% of the absolute temperature; +89 K with its sign) in 11 lowest reported temperatures of growth, most of all on the nitrides, against 79 K for guessing their median. In 11 temperatures of decomposition, many only bounds and none on Cu or Ni, it was off by 264 K (51%; +264 K), or 135 K (26%; +84 K) with graphite, against 66 K. Those figures count as 650 °C the 2 that didn't grow below that, and the 7 that didn't decompose (1 with graphite)."], "members": [{"member": "C49-TiSi₂(021)", "note": "None up to 923 K in RPBE. Any metal from the precursor by itself grows at this compound face's rates, though it would soon cover the face, so such growth may be false. The precursor's carbon has no sink in the model's main runs, so any that stays shuts the face, and limits the growth by assumption. A lack of deposition by the precursor alone, or a window's upper end, is therefore no sign that it's stable. In the other limit, if its carbon can also become graphite with no barrier, which may be too easy, the precursor alone first goes on depositing at 200 °C in rev-vdW-DF2. Only bare C atoms and chains become graphite, so any other fragments can jam the face, and delay that by over 100 K.", "rev-vdW-DF2": 398.0, "r²SCAN+rVV10": 448.0, "optB88-vdW": 448.0}, {"member": "C54-TiSi₂(111)", "note": "None up to 923 K in RPBE. With shared crowding, 398 K. The precursor's carbon has no sink in the model's main runs, so any that stays shuts the face, and limits the growth by assumption. A lack of deposition by the precursor alone, or a window's upper end, is therefore no sign that it's stable. In the other limit, if its carbon can also become graphite with no barrier, which may be too easy, the precursor alone first goes on depositing at 650 °C in rev-vdW-DF2. Only bare C atoms and chains become graphite, so any other fragments can jam the face, and delay that by over 100 K. Near or below the simulated amounts of O*, DFT's layers rebuild the face or react, so their saturation is unsure, and a real face may go on reacting.", "rev-vdW-DF2": 373.0, "r²SCAN+rVV10": 398.0, "optB88-vdW": 398.0}, {"member": "C54-TiSi₂(131)", "note": "Perhaps lower in rev-vdW-DF2, r²SCAN+rVV10 and optB88-vdW. With shared crowding, 498 K. Any metal from the precursor by itself grows at this compound face's rates, though it would soon cover the face, so such growth may be false. The precursor's carbon has no sink in the model's main runs, so any that stays shuts the face, and limits the growth by assumption. A lack of deposition by the precursor alone, or a window's upper end, is therefore no sign that it's stable. In the other limit, if its carbon can also become graphite with no barrier, which may be too easy, the precursor alone first goes on depositing at 300 °C in rev-vdW-DF2. Only bare C atoms and chains become graphite, so any other fragments can jam the face, and delay that by over 100 K. Near or below the simulated amounts of O*, DFT's layers rebuild the face or react, so their saturation is unsure, and a real face may go on reacting.", "rev-vdW-DF2": 323.0, "r²SCAN+rVV10": 323.0, "optB88-vdW": 323.0, "RPBE": 648.0}, {"member": "Ti₅Si₃(0001)", "note": "None up to 923 K in RPBE. Perhaps lower in rev-vdW-DF2, r²SCAN+rVV10 and optB88-vdW. The precursor's carbon has no sink in the model's main runs, so any that stays shuts the face, and limits the growth by assumption. A lack of deposition by the precursor alone, or a window's upper end, is therefore no sign that it's stable. In the other limit, if its carbon can also become graphite with no barrier, which may be too easy, the precursor alone still stops up to 650 °C in rev-vdW-DF2. Other residues, or fragments that don't reach bare C, can still shut the face, so that is no sign of stability either. In rev-vdW-DF2 the equations couldn't be integrated at some temperatures up to 400 °C, which count as giving no growth.", "rev-vdW-DF2": 323.0, "r²SCAN+rVV10": 323.0, "optB88-vdW": 323.0}], "agreement": {"margin": 25.0, "all methods but RPBE": {"on_each_member's_sign": {"agree": 4, "disagree": 0}, "on_each_pair's_order": {"agree": 4, "disagree": 0, "too_close_to_tell": 2}}, "all methods": {"on_each_member's_sign": {"agree": 4, "disagree": 0}, "on_each_pair's_order": {"agree": 4, "disagree": 0, "too_close_to_tell": 2}}, "r²SCAN+rVV10 against rev-vdW-DF2": {"on_each_member's_sign": {"agree": 4, "disagree": 0}, "on_each_pair's_order": {"agree": 4, "disagree": 0, "too_close_to_tell": 2}, "mean_difference": 18.8, "mean_absolute_difference_as_percent_of_the_mean_size": 5.3, "mean_absolute_difference_in_changes_between_members_as_percent_of_their_mean_size": 63.6}, "optB88-vdW against rev-vdW-DF2": {"on_each_member's_sign": {"agree": 4, "disagree": 0}, "on_each_pair's_order": {"agree": 4, "disagree": 0, "too_close_to_tell": 2}, "mean_difference": 18.8, "mean_absolute_difference_as_percent_of_the_mean_size": 5.3, "mean_absolute_difference_in_changes_between_members_as_percent_of_their_mean_size": 63.6}}}, {"quantity": "the lowest temperature at which the precursor by itself goes on depositing if its carbon can also become graphite with no barrier, in K", "methods_and_checks": ["Our own mean-field simulations of thermal ALD on one face of the film, every 25 °C from 50 to 650 °C, with rate constants from plane-wave DFT: rev-vdW-DF2's structures and vibrations, and each functional's single points. Doses are 10 Pa of the precursor for 2 s and 100 Pa of each co-reactant for 10 s. optB88-vdW is close kin to rev-vdW-DF2, and RPBE has no dispersion, which can give a molecule a false barrier to landing. The model has only the film's own surface and buries free carbon only where a quantity says so, so it can miss the decomposition that ends a real window. It assumes that by-products never return, so that an uphill cycle can run, that a dose of Si or B limits itself, and that just one layer of a compound film can react in a cycle, and mixes freely. It also assumes that H and a co-reactant's own species don't crowd the precursor's, though in DFT's layers they do. Many windows rest on that, so a note gives rev-vdW-DF2's value with shared crowding where it differs. Each cycle has its own list of steps, whose choice can change a carbon-bearing precursor's growth hundreds of times, and decide whether there is any. A full layer can jam, since a step's products need their whole size in it, which can give a false lack of growth. Growth can be very sensitive to those sizes: making one residue 7% smaller cut one cycle's a hundredfold, and giving fragments that differ only in H their own sizes, in place of one, moved some onsets by over 200 K, in several functionals alike. Growth counts as the film's where it's near its composition, the precursor doesn't go on depositing with its residues, and no one foreign solid stays favoured, with over one atom a nm² of its foreign elements on the face, through all the doses (in unlimited growth, the precursor's) of the last cycle, or of most of the last ones where they swing. One usually is after some dose, so a real film may be impure. Growth doesn't count as self-limited where a longer dose of the precursor, or of a co-reactant with Al or Zn, was found to raise the deposit steeply, to several layers. All four functionals put every checked deposition from a halide, a carbonyl or RuO4 too far uphill, by about half of its enthalpy's mean size, so a lack of growth, or etching, may be false even where they agree. This model missed our pass mark against published processes (70% of each outcome right, and temperatures within 50 K, better than guessing their median and 75% in order). So did an earlier version, whose cases guided its changes. It ran at its own doses, on flat faces, and is fitted to no case, but wasn't built blind to any. Growth counted, self-limited or not, at any temperature that the paper tried, unless one foreign solid stayed favoured. The figures are rev-vdW-DF2's. Its new cases are too few for a pass. Of 6 processes that grew the metal, it grew it in 3, but all of those are just old cases with one more dose. In 6 that grew an oxide or a nitride, it grew no metal, but nothing else either. For 7 precursors, its temperatures of decomposition were a mean 219 K from the published ones (42% of the absolute temperature; +162 K with its sign), or 120 K (23%; +40 K) if their carbon can become graphite, against 85 K for guessing their median. Many of the published ones are only upper bounds, and one is disputed. On the old cases, which are no test of the changes, it grew the metal in 19 of the 24 that did (RPBE in 4, and rev-vdW-DF2 in 2 if every adsorbate crowds every other), and wrongly in 3 of the 11 that didn't. It was off by 78 K (16%; +58 K) in 18 lowest reported temperatures of growth, against 47 K for guessing, and by 267 K (50%; +255 K) in 8 of decomposition, or 126 K (24%; +37 K) with graphite, against 86 K. Temperatures outside 50 to 650 °C count as those ends, and without graphite 9 of the 15 precursors didn't decompose below 650 °C. Most of the processes that grew the metal burn the ligands of Ru, Rh or Ir, and none confirms the model's growth from a chloride, or of a silicide or an aluminide. The model also missed our pass mark on published processes for Co, Cu, Ni, Pt, W and four nitrides, with no silicide or aluminide among them. They were listed beforehand, but the model was then changed after runs on closely related cycles, and a few weren't calculated. In rev-vdW-DF2 it grew the metal in 13 of 15 that did (7 if every adsorbate crowds every other, and 4 in RPBE), though two of those were only a Cu precursor's own decomposition. The count stayed at 13 until more of nitrogen's steps were added, which made it 14, but that came after these results had been seen, so the gain is no test. It grew the metal in just 2 of 12 more that had been set aside as poorer tests. It grew a conducting nitride in 2 of 10 that did, and only from 450 °C. Of 28 that gave an oxide, another nitride or nothing, it wrongly grew the conductor in 11 (4 with that crowding), and nothing in 14. With O₂ or O₃ as the only co-reactant, all 12 processes of Co, Cu, Ni and W really gave oxides, but it gave the metal in 7. It was off by a mean 122 K (23% of the absolute temperature; +89 K with its sign) in 11 lowest reported temperatures of growth, most of all on the nitrides, against 79 K for guessing their median. In 11 temperatures of decomposition, many only bounds and none on Cu or Ni, it was off by 264 K (51%; +264 K), or 135 K (26%; +84 K) with graphite, against 66 K. Those figures count as 650 °C the 2 that didn't grow below that, and the 7 that didn't decompose (1 with graphite)."], "members": [{"member": "C49-TiSi₂(021)", "note": "No temperature can be given in RPBE. With shared crowding, 498 K. Any metal from the precursor by itself grows at this compound face's rates, though it would soon cover the face, so such growth may be false. The precursor's carbon has no sink in the model's main runs, so any that stays shuts the face, and limits the growth by assumption. A lack of deposition by the precursor alone, or a window's upper end, is therefore no sign that it's stable. In the other limit, if its carbon can also become graphite with no barrier, which may be too easy, the precursor alone first goes on depositing at 200 °C in rev-vdW-DF2. Only bare C atoms and chains become graphite, so any other fragments can jam the face, and delay that by over 100 K.", "rev-vdW-DF2": 473.0, "r²SCAN+rVV10": 523.0, "optB88-vdW": 498.0}, {"member": "C54-TiSi₂(111)", "note": "No temperature can be given in r²SCAN+rVV10, optB88-vdW and RPBE. With shared crowding, none. The precursor's carbon has no sink in the model's main runs, so any that stays shuts the face, and limits the growth by assumption. A lack of deposition by the precursor alone, or a window's upper end, is therefore no sign that it's stable. In the other limit, if its carbon can also become graphite with no barrier, which may be too easy, the precursor alone first goes on depositing at 650 °C in rev-vdW-DF2. Only bare C atoms and chains become graphite, so any other fragments can jam the face, and delay that by over 100 K. Near or below the simulated amounts of O*, DFT's layers rebuild the face or react, so their saturation is unsure, and a real face may go on reacting.", "rev-vdW-DF2": 923.0}, {"member": "C54-TiSi₂(131)", "note": "Any metal from the precursor by itself grows at this compound face's rates, though it would soon cover the face, so such growth may be false. The precursor's carbon has no sink in the model's main runs, so any that stays shuts the face, and limits the growth by assumption. A lack of deposition by the precursor alone, or a window's upper end, is therefore no sign that it's stable. In the other limit, if its carbon can also become graphite with no barrier, which may be too easy, the precursor alone first goes on depositing at 300 °C in rev-vdW-DF2. Only bare C atoms and chains become graphite, so any other fragments can jam the face, and delay that by over 100 K. Near or below the simulated amounts of O*, DFT's layers rebuild the face or react, so their saturation is unsure, and a real face may go on reacting.", "rev-vdW-DF2": 573.0, "r²SCAN+rVV10": 723.0, "optB88-vdW": 548.0, "RPBE": 523.0}, {"member": "Ti₅Si₃(0001)", "note": "No temperature can be given in rev-vdW-DF2, r²SCAN+rVV10, optB88-vdW and RPBE. The precursor's carbon has no sink in the model's main runs, so any that stays shuts the face, and limits the growth by assumption. A lack of deposition by the precursor alone, or a window's upper end, is therefore no sign that it's stable. In the other limit, if its carbon can also become graphite with no barrier, which may be too easy, the precursor alone still stops up to 650 °C in rev-vdW-DF2. Other residues, or fragments that don't reach bare C, can still shut the face, so that is no sign of stability either. In rev-vdW-DF2 the equations couldn't be integrated at some temperatures up to 400 °C, which count as giving no growth."}], "agreement": {"margin": 25.0, "all methods but RPBE": {"on_each_member's_sign": {"agree": 2, "disagree": 0}, "on_each_pair's_order": {"agree": 1, "disagree": 0}}, "all methods": {"on_each_member's_sign": {"agree": 2, "disagree": 0}, "on_each_pair's_order": {"agree": 1, "disagree": 0}}, "r²SCAN+rVV10 against rev-vdW-DF2": {"on_each_member's_sign": {"agree": 2, "disagree": 0}, "on_each_pair's_order": {"agree": 1, "disagree": 0}, "mean_difference": 100.0, "mean_absolute_difference_as_percent_of_the_mean_size": 19.1, "mean_absolute_difference_in_changes_between_members_as_percent_of_their_mean_size": 100.0}, "optB88-vdW against rev-vdW-DF2": {"on_each_member's_sign": {"agree": 2, "disagree": 0}, "on_each_pair's_order": {"agree": 1, "disagree": 0}, "mean_difference": 0.0, "mean_absolute_difference_as_percent_of_the_mean_size": 4.8, "mean_absolute_difference_in_changes_between_members_as_percent_of_their_mean_size": 50.0}}}, {"quantity": "the width of the film's window of self-limited growth up to 400 °C, in K (25 for each temperature in it)", "methods_and_checks": ["Our own mean-field simulations of thermal ALD on one face of the film, every 25 °C from 50 to 650 °C, with rate constants from plane-wave DFT: rev-vdW-DF2's structures and vibrations, and each functional's single points. Doses are 10 Pa of the precursor for 2 s and 100 Pa of each co-reactant for 10 s. optB88-vdW is close kin to rev-vdW-DF2, and RPBE has no dispersion, which can give a molecule a false barrier to landing. The model has only the film's own surface and buries free carbon only where a quantity says so, so it can miss the decomposition that ends a real window. It assumes that by-products never return, so that an uphill cycle can run, that a dose of Si or B limits itself, and that just one layer of a compound film can react in a cycle, and mixes freely. It also assumes that H and a co-reactant's own species don't crowd the precursor's, though in DFT's layers they do. Many windows rest on that, so a note gives rev-vdW-DF2's value with shared crowding where it differs. Each cycle has its own list of steps, whose choice can change a carbon-bearing precursor's growth hundreds of times, and decide whether there is any. A full layer can jam, since a step's products need their whole size in it, which can give a false lack of growth. Growth can be very sensitive to those sizes: making one residue 7% smaller cut one cycle's a hundredfold, and giving fragments that differ only in H their own sizes, in place of one, moved some onsets by over 200 K, in several functionals alike. Growth counts as the film's where it's near its composition, the precursor doesn't go on depositing with its residues, and no one foreign solid stays favoured, with over one atom a nm² of its foreign elements on the face, through all the doses (in unlimited growth, the precursor's) of the last cycle, or of most of the last ones where they swing. One usually is after some dose, so a real film may be impure. Growth doesn't count as self-limited where a longer dose of the precursor, or of a co-reactant with Al or Zn, was found to raise the deposit steeply, to several layers. All four functionals put every checked deposition from a halide, a carbonyl or RuO4 too far uphill, by about half of its enthalpy's mean size, so a lack of growth, or etching, may be false even where they agree. This model missed our pass mark against published processes (70% of each outcome right, and temperatures within 50 K, better than guessing their median and 75% in order). So did an earlier version, whose cases guided its changes. It ran at its own doses, on flat faces, and is fitted to no case, but wasn't built blind to any. Growth counted, self-limited or not, at any temperature that the paper tried, unless one foreign solid stayed favoured. The figures are rev-vdW-DF2's. Its new cases are too few for a pass. Of 6 processes that grew the metal, it grew it in 3, but all of those are just old cases with one more dose. In 6 that grew an oxide or a nitride, it grew no metal, but nothing else either. For 7 precursors, its temperatures of decomposition were a mean 219 K from the published ones (42% of the absolute temperature; +162 K with its sign), or 120 K (23%; +40 K) if their carbon can become graphite, against 85 K for guessing their median. Many of the published ones are only upper bounds, and one is disputed. On the old cases, which are no test of the changes, it grew the metal in 19 of the 24 that did (RPBE in 4, and rev-vdW-DF2 in 2 if every adsorbate crowds every other), and wrongly in 3 of the 11 that didn't. It was off by 78 K (16%; +58 K) in 18 lowest reported temperatures of growth, against 47 K for guessing, and by 267 K (50%; +255 K) in 8 of decomposition, or 126 K (24%; +37 K) with graphite, against 86 K. Temperatures outside 50 to 650 °C count as those ends, and without graphite 9 of the 15 precursors didn't decompose below 650 °C. Most of the processes that grew the metal burn the ligands of Ru, Rh or Ir, and none confirms the model's growth from a chloride, or of a silicide or an aluminide. The model also missed our pass mark on published processes for Co, Cu, Ni, Pt, W and four nitrides, with no silicide or aluminide among them. They were listed beforehand, but the model was then changed after runs on closely related cycles, and a few weren't calculated. In rev-vdW-DF2 it grew the metal in 13 of 15 that did (7 if every adsorbate crowds every other, and 4 in RPBE), though two of those were only a Cu precursor's own decomposition. The count stayed at 13 until more of nitrogen's steps were added, which made it 14, but that came after these results had been seen, so the gain is no test. It grew the metal in just 2 of 12 more that had been set aside as poorer tests. It grew a conducting nitride in 2 of 10 that did, and only from 450 °C. Of 28 that gave an oxide, another nitride or nothing, it wrongly grew the conductor in 11 (4 with that crowding), and nothing in 14. With O₂ or O₃ as the only co-reactant, all 12 processes of Co, Cu, Ni and W really gave oxides, but it gave the metal in 7. It was off by a mean 122 K (23% of the absolute temperature; +89 K with its sign) in 11 lowest reported temperatures of growth, most of all on the nitrides, against 79 K for guessing their median. In 11 temperatures of decomposition, many only bounds and none on Cu or Ni, it was off by 264 K (51%; +264 K), or 135 K (26%; +84 K) with graphite, against 66 K. Those figures count as 650 °C the 2 that didn't grow below that, and the 7 that didn't decompose (1 with graphite)."], "members": [{"member": "C49-TiSi₂(021)", "note": "Any metal from the precursor by itself grows at this compound face's rates, though it would soon cover the face, so such growth may be false. The precursor's carbon has no sink in the model's main runs, so any that stays shuts the face, and limits the growth by assumption. A lack of deposition by the precursor alone, or a window's upper end, is therefore no sign that it's stable. In the other limit, if its carbon can also become graphite with no barrier, which may be too easy, the precursor alone first goes on depositing at 200 °C in rev-vdW-DF2. Only bare C atoms and chains become graphite, so any other fragments can jam the face, and delay that by over 100 K. Up to 400 °C the film is etched as TiCl4 in only some functionals (325 to 400 °C in rev-vdW-DF2; 375 to 400 °C in optB88-vdW), so that may be their error.", "rev-vdW-DF2": 0.0, "r²SCAN+rVV10": 0.0, "optB88-vdW": 0.0, "RPBE": 0.0}, {"member": "C54-TiSi₂(111)", "note": "The precursor's carbon has no sink in the model's main runs, so any that stays shuts the face, and limits the growth by assumption. A lack of deposition by the precursor alone, or a window's upper end, is therefore no sign that it's stable. In the other limit, if its carbon can also become graphite with no barrier, which may be too easy, the precursor alone first goes on depositing at 650 °C in rev-vdW-DF2. Only bare C atoms and chains become graphite, so any other fragments can jam the face, and delay that by over 100 K. In rev-vdW-DF2 at 125 to 400 °C a dose converts or removes nearly all of the main solid in the one layer within reach, so with a deeper reach it might go on. Near or below the simulated amounts of Cl*, O* and Si*, DFT's layers rebuild the face or react, so their saturation is unsure, and a real face may go on reacting.", "rev-vdW-DF2": 0.0, "r²SCAN+rVV10": 0.0, "optB88-vdW": 0.0, "RPBE": 0.0}, {"member": "C54-TiSi₂(131)", "note": "Any metal from the precursor by itself grows at this compound face's rates, though it would soon cover the face, so such growth may be false. The precursor's carbon has no sink in the model's main runs, so any that stays shuts the face, and limits the growth by assumption. A lack of deposition by the precursor alone, or a window's upper end, is therefore no sign that it's stable. In the other limit, if its carbon can also become graphite with no barrier, which may be too easy, the precursor alone first goes on depositing at 300 °C in rev-vdW-DF2. Only bare C atoms and chains become graphite, so any other fragments can jam the face, and delay that by over 100 K. Up to 400 °C the film is etched as TiCl4 in only some functionals (350 to 400 °C in rev-vdW-DF2; 300 to 400 °C in optB88-vdW), so that may be their error. Near or below the simulated amounts of O*, DFT's layers rebuild the face or react, so their saturation is unsure, and a real face may go on reacting.", "rev-vdW-DF2": 0.0, "r²SCAN+rVV10": 0.0, "optB88-vdW": 0.0, "RPBE": 0.0}, {"member": "Ti₅Si₃(0001)", "note": "The precursor's carbon has no sink in the model's main runs, so any that stays shuts the face, and limits the growth by assumption. A lack of deposition by the precursor alone, or a window's upper end, is therefore no sign that it's stable. In the other limit, if its carbon can also become graphite with no barrier, which may be too easy, the precursor alone still stops up to 650 °C in rev-vdW-DF2. Other residues, or fragments that don't reach bare C, can still shut the face, so that is no sign of stability either. In rev-vdW-DF2 the equations couldn't be integrated at some temperatures up to 400 °C, which count as giving no growth. In rev-vdW-DF2 at 300 to 350 °C a dose converts or removes nearly all of the main solid in the one layer within reach, so with a deeper reach it might go on.", "rev-vdW-DF2": 0.0, "r²SCAN+rVV10": 0.0, "optB88-vdW": 0.0, "RPBE": 0.0}], "agreement": {"margin": 25.0, "all methods but RPBE": {"on_each_member's_sign": {"agree": 0, "disagree": 0, "too_close_to_tell": 4}, "on_each_pair's_order": {"agree": 0, "disagree": 0, "too_close_to_tell": 6}}, "all methods": {"on_each_member's_sign": {"agree": 0, "disagree": 0, "too_close_to_tell": 4}, "on_each_pair's_order": {"agree": 0, "disagree": 0, "too_close_to_tell": 6}}, "r²SCAN+rVV10 against rev-vdW-DF2": {"on_each_member's_sign": {"agree": 0, "disagree": 0, "too_close_to_tell": 4}, "on_each_pair's_order": {"agree": 0, "disagree": 0, "too_close_to_tell": 6}, "mean_difference": 0.0, "mean_absolute_difference_as_percent_of_the_mean_size": null, "mean_absolute_difference_in_changes_between_members_as_percent_of_their_mean_size": null}, "optB88-vdW against rev-vdW-DF2": {"on_each_member's_sign": {"agree": 0, "disagree": 0, "too_close_to_tell": 4}, "on_each_pair's_order": {"agree": 0, "disagree": 0, "too_close_to_tell": 6}, "mean_difference": 0.0, "mean_absolute_difference_as_percent_of_the_mean_size": null, "mean_absolute_difference_in_changes_between_members_as_percent_of_their_mean_size": null}, "RPBE against rev-vdW-DF2": {"on_each_member's_sign": {"agree": 0, "disagree": 0, "too_close_to_tell": 4}, "on_each_pair's_order": {"agree": 0, "disagree": 0, "too_close_to_tell": 6}, "mean_difference": 0.0, "mean_absolute_difference_as_percent_of_the_mean_size": null, "mean_absolute_difference_in_changes_between_members_as_percent_of_their_mean_size": null}}}]}